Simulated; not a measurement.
{"formula": "Li2LaAtO6", "space_group": "R-3", "property": "band gap", "method": {"name": "HSE06, without phonons or spin–orbit coupling, but for the values that name the coupling", "program": "dft", "known_error": "In our tests on 150 semiconductors to which it gave 1 to 4 eV, HSE06 missed the measured gap by 0.3 eV on average, and was up to about 1 eV too narrow in ionic ones."}, "notes": ["The change that spin–orbit coupling makes to the gap is from HSE06 made self-consistent with it.", "In our tests on 16 gaps under 4 eV, HSE06 with the coupling was 0.2 eV narrower than measured on average, and it can be 1 eV narrower in an ionic crystal.", "Coordinates of k are in the reciprocal axes of the conventional cell.", "The remaining notes are on the crystal's structure and ground state.", "Nearly all the compounds of At from which the hull is built are copies of like elements' compounds, so a missing competing phase is likelier than usual.", "Spin–orbit coupling, left out unless a result names it, is strong in At. In our r²SCAN tests it raised four astatides' formation energies by 0.2 eV per At atom, lowered KAtF₄'s by as much, and narrowed the astatides' gaps by up to 0.9 eV."], "structure": {"cell": {"a": 5.296, "c": 16.483}, "sites": [["Li", "6c", 0, 0, 0.1959], ["La", "3a", 0, 0, 0], ["At", "3b", 0, 0, 0.5], ["O", "18f", 0.0072, 0.3137, 0.5682]], "relaxed_in": "r²SCAN", "starting_structure": "a guess, made by putting other elements into another crystal's structure, with its cell estimated from like compounds, by learned potentials and a fit to DFT's volumes"}, "values": {"band_gap_eV": 3.05, "gap_type": "indirect", "valence_top_at": "zone-boundary point k = (0.5, 0, 0.5)", "conduction_bottom_at": "zone-boundary point k = (0, 0.5, 1)", "least_direct_gap_eV": 3.24, "least_direct_gap_at": "zone-boundary point k = (0, 0.5, 1)", "band_gap_with_spin_orbit_eV": 3.1, "least_direct_gap_with_spin_orbit_eV": 3.3}, "ground_state": {"method": "r²SCAN", "program": "dft", "energy_above_hull_meV_per_atom": 41, "band_gap_eV": 1.96, "band_gap_with_spin_orbit_eV": 2.0, "magnetic_order": "none"}, "run_times": {"this_property": ["HSE06 single point with band energies, 2 runs (10 atoms): 18 s (25 k-points, bands at 2 k-points) and 27 s (81 k-points, bands at 4 k-points) on 16 vCPUs (Intel Xeon).", "HSE06+SOC single point with band energies (10 atoms, 25 k-points, bands at 2 k-points): 1.7 min on 16 vCPUs (Intel Xeon).", "Together these used 39 vCPU-minutes."]}}